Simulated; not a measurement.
{"subject": "A substitution in water: the Si–O bond of Si(OH)₃–OH, attacked in water by water, with 1 further water molecule", "context": "The molecule can be a dissolved product of etching. The etchant is met in rinses and every aqueous bath. Clusters and etchants are crossed systematically, so this needn't be a workable etch, and one step's rate isn't a film's etch rate.", "cluster_smiles": "O[Si:1](O)(O)[OH:2]", "etchant_smiles": "[OH2:3]", "numbered_atoms": "1 is the centre, 2 leaves it, and 3 or an atom like it attacks. Protons on N, O, S and halogens are free to move, so the names are of the starting forms.", "total_charge": 0, "method": {"search": "A learned potential (OrbMol-v2), with a correction for the solvent that we fitted to DFT, searched at random for the complexes, intermediates and saddles, with protons passing directly or by way of the other molecules. It kept only paths on which the named etchant breaks the named bond, though a water may bind the centre too, and which leave the cluster's other bonds whole. So an attack by another of the molecules, on another bond or on a capping group may be faster. Most of that search ran on a quicker network that we taught to copy the potential, which then refined the lowest. All structures are closed shells, so no path by way of radicals, or of the solid's own electrons and holes, was searched.", "structures_and_vibrations": "B3LYP-D4 in PySCF, in a C-PCM continuum of water with SMD's radii (but at least 2 Å for metals), then converged the lowest candidates, followed each saddle downhill to both its ends by relaxations in short steps, and gave the vibrations, by differences of its forces. Its basis is def2-SVP on H to F, and def2-TZVP on heavier atoms without the main groups' f functions, with diffuse functions on N, chalcogens and halogens. Every structure, vibration and energy here is from DFT or beyond. ", "energies": "Final energies are single points by PySCF, in the def2-TZVPD basis with density fitting, in SMD's continuum of water at 25 °C, with SMD18's radii for Br and I and at least 2 Å for each metal. Elements past Kr have def2's scalar-relativistic core potentials, and there is no other relativity, no spin–orbit coupling and no counterpoise correction. The second continuum is C-PCM, with 1.2 times the van der Waals radii (1.32 Å for H, and at least 2.4 Å for metals) and no surface tensions. The values in a vacuum are on the same structures. There most ions with two or more negative charges don't bind their last electrons, which only the basis holds in. CCSD(T) is a composite estimate of its basis limit in a vacuum, with ωB97M-V's solvation energy added: Hartree–Fock in quadruple zeta, MP2's correlation extrapolated from triple and quadruple zeta (both by PySCF), and Psi4's DLPNO-CCSD(T) less its local MP2 in triple zeta, with its normal cut-offs, but for a tight one on pairs and looser ones on triples. The bases are jun-cc-pV(n+d)Z for H, B to F and Al to Cl, cc-pwCVnZ for the d block, and aug-cc-pwCVnZ less its highest diffuse shell for the heavier p block, with core potentials from Cu on. The d block's outer cores and the heavier p block's d shells are correlated, and other cores are frozen. On 14 small reactions of ours, the local approximation was 0.014 eV (0.6% of their mean size) from canonical CCSD(T) on average, and at most 0.04 eV (3%), and bound every complex a little too weakly.", "charges_and_bond_orders": "Charges, Wiberg's bond orders (both in intrinsic atomic orbitals) and frontier levels are ωB97M-V's in SMD. Atoms are numbered by their lines in that point's own structure, and angles are in degrees.", "free_energies": "A free energy adds to each method's energy the zero-point and thermal terms of a rigid rotor and harmonic oscillator, with Grimme's free-rotor entropy for soft modes, at 1 mol/L. Each state is the lowest arrangement that was found for it, with no symmetry number or entropy of conformers, so values are for one bond. Changes of conformer and of hydrogen bonds, the moves of protons away from an intermediate's centre or within the reactants' and products' complexes, and a metal's uptake of water are all taken to be fast.", "barriers_and_rates": "The barrier is the largest rise in free energy along the path, from the separate reactants, their complex, or any intermediate that is reached before that rise's top. B3LYP-D4, with estimated thermal terms, judges which minima off the path are so reached. But where such a minimum seemed deep enough to raise the barrier, and its way in lay within about 30 kJ/mol of that top, ωB97M-V at 25 °C settles it for all methods. Every method's barrier is along the path that is lowest by ωB97M-V, which needn't be its own lowest. Rates are Eyring's, with no tunnelling or recrossing. The continuum is that of pure water at 25 °C at every temperature, which is a rough stand-in for a hot or concentrated bath, and its own entropy is counted in the energy. Bringing molecules together costs a gas's entropy here, so a barrier from the separate reactants probably grows too fast with temperature, by roughly 15 kJ/mol in 100 K, and these rates give no reliable activation energy."}, "known_errors": "These calculations missed their check against measurements, in every method. On 31 measured rates of molecules in water, ωB97M-V's barriers are 13 kJ/mol (17%) off on average, which is over a hundredfold in rate. It orders 49 of 53 clearly different pairs of molecules' rates rightly, but its differences are about as far off as the measured ones are large. Against 19 etch rates of Si, Ge and their compounds, each taken as one site's barrier, it's 27 kJ/mol (30%) off, and orders only 16 of 21 clear pairs rightly, so it doesn't predict selectivities. Its 22 activation energies are 30 kJ/mol (51%) too low on average. No molecule tested an oxidation, fluoride's attack on Si, or any bond of Si or Ge but Si–O, and nothing tested HfO₂, ZrO₂, a low-k film or any III–V compound but AlN. For Si–O bonds, ωB97M-V's barriers are 13 kJ/mol (19%) too high on average for four methylsiloxanes with H₃O⁺ and OH⁻, but 30 (30%) too low against six etch rates of silica. In our own tests, three new searches in place of the one, with an earlier and less thorough way of following them up, moved 102 barriers by 4 kJ/mol (6%) on average, 13 of them by over 10, and by at most 26. Converging and vibrating the structures again in a triple-zeta basis on every atom moved 21 smaller cases' barriers by 1.2 kJ/mol (1.4%) on average, and by at most 4. The forces leave out the grid's response. Adding it, on a finer grid, moved 34 structures' free energies by 0.3 kJ/mol on average (0.4% of a typical barrier), and by at most 3.", "separate_reactants": {"about": "The zero of every level is the cluster alone at 1 mol/L, and the etchant together with its waters at 27.7 mol/L, which is pure water's 55.3 shared among such clusters, each in the continuum.", "cluster": {"centre": "Si2", "centre's_charge": 1.97, "centre's_neighbours": [{"atoms": "Si2–O5", "group": "OH, which leaves", "length_ang": 1.635, "bond_order": 0.75, "charge": -0.92, "hydrogen_bonds_accepted": 0}, {"atoms": "Si2–O1", "group": "OH", "length_ang": 1.635, "bond_order": 0.75, "charge": -0.92, "hydrogen_bonds_accepted": 0, "angle_from_the_leaving_atom": 114}, {"atoms": "Si2–O3", "group": "OH", "length_ang": 1.635, "bond_order": 0.75, "charge": -0.92, "hydrogen_bonds_accepted": 0, "angle_from_the_leaving_atom": 101}, {"atoms": "Si2–O4", "group": "OH", "length_ang": 1.635, "bond_order": 0.75, "charge": -0.92, "hydrogen_bonds_accepted": 0, "angle_from_the_leaving_atom": 114}], "highest_filled_eV": -11.397, "lowest_empty_eV": 0.559}, "etchant_with_its_waters": {"molecules": "2 H₂O", "highest_filled_eV": -11.431}}, "mechanism": "associative: the centre takes a new group, and the bond breaks afterwards", "lowest_path_found": [{"point": "the reactants' complex", "molecules": "SiH₄O₄ + 2 H₂O", "free_energy_at_25_C_kJ_per_mol": {"ωB97M-V": 12.4, "PBE0-D3(BJ)": 8.5, "r²SCAN-D4": 7.8, "LC-ωPBE-D3(BJ)": 14.7, "CCSD(T)": 13.5, "ωB97M-V in C-PCM": 11.5}, "energy_without_thermal_terms_by_ωB97M-V_kJ_per_mol": -32.8, "centre": "Si2", "centre's_charge": 1.95, "centre's_neighbours": [{"atoms": "Si2–O5", "group": "OH, which leaves", "length_ang": 1.639, "bond_order": 0.74, "charge": -0.92, "hydrogen_bonds_accepted": 0}, {"atoms": "Si2–O1", "group": "OH", "length_ang": 1.629, "bond_order": 0.76, "charge": -0.94, "hydrogen_bonds_accepted": 0, "angle_from_the_leaving_atom": 109}, {"atoms": "Si2–O3", "group": "OH", "length_ang": 1.631, "bond_order": 0.77, "charge": -0.95, "hydrogen_bonds_accepted": 0, "angle_from_the_leaving_atom": 108}, {"atoms": "Si2–O4", "group": "OH", "length_ang": 1.643, "bond_order": 0.73, "charge": -0.93, "hydrogen_bonds_accepted": 0, "angle_from_the_leaving_atom": 107}]}, {"point": "saddle 1", "what": "Between the two ends of its descents, Si2–O6 forms.", "unstable_mode_per_cm": "92i", "that_mode_mostly_changes": ["Si2–O6"], "free_energy_at_25_C_kJ_per_mol": {"ωB97M-V": 64.3, "PBE0-D3(BJ)": 68.0, "r²SCAN-D4": 62.5, "LC-ωPBE-D3(BJ)": 70.1, "CCSD(T)": 69.1, "ωB97M-V in C-PCM": 62.7}, "energy_without_thermal_terms_by_ωB97M-V_kJ_per_mol": 10.1, "centre": "Si2", "centre's_charge": 1.9, "centre's_neighbours": [{"atoms": "Si2–O5", "group": "OH, which leaves", "length_ang": 1.666, "bond_order": 0.69, "charge": -0.9, "hydrogen_bonds_accepted": 1}, {"atoms": "Si2–O1", "group": "OH", "length_ang": 1.658, "bond_order": 0.72, "charge": -0.92, "hydrogen_bonds_accepted": 0, "angle_from_the_leaving_atom": 117}, {"atoms": "Si2–O3", "group": "OH", "length_ang": 1.658, "bond_order": 0.72, "charge": -0.92, "hydrogen_bonds_accepted": 0, "angle_from_the_leaving_atom": 118}, {"atoms": "Si2–O4", "group": "OH", "length_ang": 1.692, "bond_order": 0.67, "charge": -0.94, "hydrogen_bonds_accepted": 0, "angle_from_the_leaving_atom": 96}, {"atoms": "Si2–O6", "group": "OH₂", "length_ang": 2.188, "bond_order": 0.24, "charge": -0.72, "hydrogen_bonds_accepted": 0, "angle_from_the_leaving_atom": 82}]}, {"point": "intermediate 1", "what": "an adduct", "molecules": "SiH₆O₅ + H₂O", "free_energy_at_25_C_kJ_per_mol": {"ωB97M-V": 60.4, "PBE0-D3(BJ)": 63.5, "r²SCAN-D4": 58.4, "LC-ωPBE-D3(BJ)": 63.8, "CCSD(T)": 64.6, "ωB97M-V in C-PCM": 62.8}, "energy_without_thermal_terms_by_ωB97M-V_kJ_per_mol": 8.2, "centre": "Si2", "centre's_charge": 1.89, "centre's_neighbours": [{"atoms": "Si2–O5", "group": "OH, which leaves", "length_ang": 1.715, "bond_order": 0.64, "charge": -0.95, "hydrogen_bonds_accepted": 0}, {"atoms": "Si2–O1", "group": "OH", "length_ang": 1.669, "bond_order": 0.7, "charge": -0.93, "hydrogen_bonds_accepted": 0, "angle_from_the_leaving_atom": 99}, {"atoms": "Si2–O3", "group": "OH₂", "length_ang": 2.017, "bond_order": 0.31, "charge": -0.7, "hydrogen_bonds_accepted": 0, "angle_from_the_leaving_atom": 179}, {"atoms": "Si2–O4", "group": "OH", "length_ang": 1.67, "bond_order": 0.7, "charge": -0.93, "hydrogen_bonds_accepted": 0, "angle_from_the_leaving_atom": 99}, {"atoms": "Si2–O6", "group": "OH", "length_ang": 1.668, "bond_order": 0.7, "charge": -0.93, "hydrogen_bonds_accepted": 0, "angle_from_the_leaving_atom": 94}]}, {"point": "saddle 2", "what": "Between the two ends of its descents, Si2–O5 breaks, H13 moves from O6 to O7 and H15 moves from O7 to O5.", "unstable_mode_per_cm": "612i", "that_mode_mostly_changes": ["O6–H13", "O7–H13"], "free_energy_at_25_C_kJ_per_mol": {"ωB97M-V": 106.5, "PBE0-D3(BJ)": 101.8, "r²SCAN-D4": 93.2, "LC-ωPBE-D3(BJ)": 105.1, "CCSD(T)": 115.0, "ωB97M-V in C-PCM": 108.1}, "energy_without_thermal_terms_by_ωB97M-V_kJ_per_mol": 59.1, "centre": "Si2", "centre's_charge": 1.88, "centre's_neighbours": [{"atoms": "Si2–O5", "group": "OH, which leaves", "length_ang": 1.795, "bond_order": 0.53, "charge": -0.9, "hydrogen_bonds_accepted": 1}, {"atoms": "Si2–O1", "group": "OH", "length_ang": 1.686, "bond_order": 0.69, "charge": -0.93, "hydrogen_bonds_accepted": 0, "angle_from_the_leaving_atom": 89}, {"atoms": "Si2–O3", "group": "OH", "length_ang": 1.742, "bond_order": 0.6, "charge": -0.96, "hydrogen_bonds_accepted": 0, "angle_from_the_leaving_atom": 172}, {"atoms": "Si2–O4", "group": "OH", "length_ang": 1.684, "bond_order": 0.69, "charge": -0.93, "hydrogen_bonds_accepted": 0, "angle_from_the_leaving_atom": 92}, {"atoms": "Si2–O6", "group": "OH", "length_ang": 1.742, "bond_order": 0.56, "charge": -0.79, "hydrogen_bonds_accepted": 1, "angle_from_the_leaving_atom": 86}], "other_changing_bonds": [{"atoms": "O5–H15", "length_ang": 1.582, "bond_order": 0.17}, {"atoms": "O6–H13", "length_ang": 1.261, "bond_order": 0.36}, {"atoms": "O7–H13", "length_ang": 1.161, "bond_order": 0.46}, {"atoms": "O7–H15", "length_ang": 1.026, "bond_order": 0.66}], "other_imaginary_modes_counted_as_real_per_cm": ["26i"]}, {"point": "the products' complex", "molecules": "SiH₄O₄ + 2 H₂O", "free_energy_at_25_C_kJ_per_mol": {"ωB97M-V": 12.7, "PBE0-D3(BJ)": 8.7, "r²SCAN-D4": 8.0, "LC-ωPBE-D3(BJ)": 15.0, "CCSD(T)": 13.7, "ωB97M-V in C-PCM": 11.7}, "energy_without_thermal_terms_by_ωB97M-V_kJ_per_mol": -32.6, "centre": "Si2", "centre's_charge": 1.95, "centre's_neighbours": [{"atoms": "Si2–O5", "group": "OH₂, which leaves", "length_ang": 3.79, "bond_order": 0, "charge": -0.73, "hydrogen_bonds_accepted": 2}, {"atoms": "Si2–O1", "group": "OH", "length_ang": 1.643, "bond_order": 0.73, "charge": -0.93, "hydrogen_bonds_accepted": 0}, {"atoms": "Si2–O3", "group": "OH", "length_ang": 1.633, "bond_order": 0.76, "charge": -0.94, "hydrogen_bonds_accepted": 0}, {"atoms": "Si2–O4", "group": "OH", "length_ang": 1.639, "bond_order": 0.74, "charge": -0.93, "hydrogen_bonds_accepted": 0}, {"atoms": "Si2–O7", "group": "OH", "length_ang": 1.626, "bond_order": 0.77, "charge": -0.95, "hydrogen_bonds_accepted": 0}]}], "barrier": {"at_25_C_kJ_per_mol": {"ωB97M-V": 106.5, "PBE0-D3(BJ)": 101.8, "r²SCAN-D4": 93.2, "LC-ωPBE-D3(BJ)": 105.1, "CCSD(T)": 115.0, "ωB97M-V in C-PCM": 108.1}, "range_over_the_methods_kJ_per_mol": 21.8, "that_range_as_percent_of_ωB97M-V's_barrier": 20, "by_ωB97M-V_it_runs": "from the separate reactants to saddle 2", "its_parts_by_ωB97M-V_kJ_per_mol": {"energy_in_a_vacuum": 39.6, "the_continuum": 19.4, "zero_point_energy": 5.8, "thermal_enthalpy": -6.7, "minus_T_times_entropy": 48.3}, "the_same_rise_by_the_structures'_B3LYP-D4_kJ_per_mol": 111.0}, "rates": [{"celsius": 25, "barrier_by_ωB97M-V_kJ_per_mol": 106.5, "log10_of_the_rate_per_second_in_pure_water": {"ωB97M-V": -5.9, "PBE0-D3(BJ)": -5.0, "r²SCAN-D4": -3.5, "LC-ωPBE-D3(BJ)": -5.6, "CCSD(T)": -7.4, "ωB97M-V in C-PCM": -6.1}}, {"celsius": 80, "barrier_by_ωB97M-V_kJ_per_mol": 115.6, "log10_of_the_rate_per_second_in_pure_water": {"ωB97M-V": -4.2, "PBE0-D3(BJ)": -3.5, "r²SCAN-D4": -2.3, "LC-ωPBE-D3(BJ)": -4.0, "CCSD(T)": -5.5, "ωB97M-V in C-PCM": -4.5}}, {"celsius": 160, "barrier_by_ωB97M-V_kJ_per_mol": 128.7, "log10_of_the_rate_per_second_in_pure_water": {"ωB97M-V": -2.6, "PBE0-D3(BJ)": -2.0, "r²SCAN-D4": -1.0, "LC-ωPBE-D3(BJ)": -2.4, "CCSD(T)": -3.6, "ωB97M-V in C-PCM": -2.8}}], "another_path": {"mechanism": "associative: the centre takes a new group, and the bond breaks afterwards", "points": ["the reactants' complex", {"point": "saddle 3", "what": "Between the two ends of its descents, Si2–O7 forms, H12 moves from O6 to O5 and H14 moves from O7 to O6.", "unstable_mode_per_cm": "614i", "that_mode_mostly_changes": ["O5–H12", "O6–H12"], "free_energy_at_25_C_kJ_per_mol": {"ωB97M-V": 107.1, "PBE0-D3(BJ)": 102.2, "r²SCAN-D4": 93.6, "LC-ωPBE-D3(BJ)": 105.7, "CCSD(T)": 115.3, "ωB97M-V in C-PCM": 108.7}, "energy_without_thermal_terms_by_ωB97M-V_kJ_per_mol": 58.2, "centre": "Si2", "centre's_charge": 1.88, "centre's_neighbours": [{"atoms": "Si2–O5", "group": "OH, which leaves", "length_ang": 1.747, "bond_order": 0.55, "charge": -0.79, "hydrogen_bonds_accepted": 1}, {"atoms": "Si2–O1", "group": "OH", "length_ang": 1.74, "bond_order": 0.6, "charge": -0.96, "hydrogen_bonds_accepted": 0, "angle_from_the_leaving_atom": 91}, {"atoms": "Si2–O3", "group": "OH", "length_ang": 1.682, "bond_order": 0.69, "charge": -0.93, "hydrogen_bonds_accepted": 0, "angle_from_the_leaving_atom": 121}, {"atoms": "Si2–O4", "group": "OH", "length_ang": 1.683, "bond_order": 0.69, "charge": -0.93, "hydrogen_bonds_accepted": 0, "angle_from_the_leaving_atom": 116}, {"atoms": "Si2–O7", "group": "OH", "length_ang": 1.796, "bond_order": 0.53, "charge": -0.9, "hydrogen_bonds_accepted": 1, "angle_from_the_leaving_atom": 86}], "other_changing_bonds": [{"atoms": "O5–H12", "length_ang": 1.264, "bond_order": 0.36}, {"atoms": "O6–H12", "length_ang": 1.159, "bond_order": 0.46}, {"atoms": "O6–H14", "length_ang": 1.028, "bond_order": 0.65}, {"atoms": "O7–H14", "length_ang": 1.574, "bond_order": 0.17}]}, {"point": "intermediate 2", "what": "an adduct", "molecules": "SiH₆O₅ + H₂O", "free_energy_at_25_C_kJ_per_mol": {"ωB97M-V": 59.5, "PBE0-D3(BJ)": 62.6, "r²SCAN-D4": 57.4, "LC-ωPBE-D3(BJ)": 62.8, "CCSD(T)": 63.6, "ωB97M-V in C-PCM": 62.2}, "energy_without_thermal_terms_by_ωB97M-V_kJ_per_mol": 8.4, "centre": "Si2", "centre's_charge": 1.89, "centre's_neighbours": [{"atoms": "Si2–O5", "group": "OH₂, which leaves", "length_ang": 2.013, "bond_order": 0.31, "charge": -0.7, "hydrogen_bonds_accepted": 0}, {"atoms": "Si2–O1", "group": "OH", "length_ang": 1.672, "bond_order": 0.7, "charge": -0.93, "hydrogen_bonds_accepted": 0, "angle_from_the_leaving_atom": 84}, {"atoms": "Si2–O3", "group": "OH", "length_ang": 1.666, "bond_order": 0.7, "charge": -0.93, "hydrogen_bonds_accepted": 0, "angle_from_the_leaving_atom": 82}, {"atoms": "Si2–O4", "group": "OH", "length_ang": 1.669, "bond_order": 0.7, "charge": -0.93, "hydrogen_bonds_accepted": 0, "angle_from_the_leaving_atom": 82}, {"atoms": "Si2–O6", "group": "OH", "length_ang": 1.715, "bond_order": 0.64, "charge": -0.95, "hydrogen_bonds_accepted": 0, "angle_from_the_leaving_atom": 176}], "imaginary_modes_counted_as_real_per_cm": ["50i"]}, {"point": "saddle 4", "what": "Between the two ends of its descents, Si2–O5 breaks.", "unstable_mode_per_cm": "89i", "that_mode_mostly_changes": ["Si2–O5"], "free_energy_at_25_C_kJ_per_mol": {"ωB97M-V": 64.1, "PBE0-D3(BJ)": 67.6, "r²SCAN-D4": 62.1, "LC-ωPBE-D3(BJ)": 69.8, "CCSD(T)": 68.6, "ωB97M-V in C-PCM": 62.5}, "energy_without_thermal_terms_by_ωB97M-V_kJ_per_mol": 10.3, "centre": "Si2", "centre's_charge": 1.9, "centre's_neighbours": [{"atoms": "Si2–O5", "group": "OH₂, which leaves", "length_ang": 2.178, "bond_order": 0.24, "charge": -0.72, "hydrogen_bonds_accepted": 0}, {"atoms": "Si2–O1", "group": "OH", "length_ang": 1.659, "bond_order": 0.72, "charge": -0.92, "hydrogen_bonds_accepted": 0, "angle_from_the_leaving_atom": 79}, {"atoms": "Si2–O3", "group": "OH", "length_ang": 1.654, "bond_order": 0.72, "charge": -0.92, "hydrogen_bonds_accepted": 0, "angle_from_the_leaving_atom": 80}, {"atoms": "Si2–O4", "group": "OH", "length_ang": 1.693, "bond_order": 0.67, "charge": -0.94, "hydrogen_bonds_accepted": 0, "angle_from_the_leaving_atom": 177}, {"atoms": "Si2–O7", "group": "OH", "length_ang": 1.671, "bond_order": 0.69, "charge": -0.9, "hydrogen_bonds_accepted": 1, "angle_from_the_leaving_atom": 82}]}, "the products' complex"], "barrier_at_25_C_kJ_per_mol": {"ωB97M-V": 107.1, "PBE0-D3(BJ)": 102.2, "r²SCAN-D4": 93.6, "LC-ωPBE-D3(BJ)": 105.7, "CCSD(T)": 115.3, "ωB97M-V in C-PCM": 108.7}}, "other_saddles_or_held_points": {"about": "These are the structures' own B3LYP-D4 energies, with no thermal terms, above the reactants' complex. None is on the paths above.", "list": [{"between": ["intermediate 2", "intermediate 1"], "is_a_saddle": true, "energy_kJ_per_mol": 104.0, "changing_bonds_ang": ["O–H 1.28", "O–H 1.58", "O–H 1.02", "O–H 1.15"]}]}, "starts_in_the_search": 12521, "series": ["Si–OH, with OH or OSiH₃ on the centre, in which what changes is the number of OSiH₃ groups on the centre", "Si–OH, with OH or F on the centre, in which what changes is the number of F groups on the centre", "Si(OH)₃ bound to a precursor's leftover group, in which what changes is the group that leaves", "Si–OH, with OH or CH₃ on the centre, in which what changes is the number of CH₃ groups on the centre", "Si(OH)₃–OH with each etchant"], "structures_ang": {"the separate cluster": ["O -0.570 -1.533 0.011", "Si 0.000 -0.001 0.001", "O -1.111 1.107 -0.460", "O 1.263 -0.134 -1.029", "O 0.416 0.558 1.480", "H -1.345 -1.737 0.555", "H -1.536 1.007 -1.324", "H 1.793 0.654 -1.218", "H 1.091 0.079 1.984"], "the reactants' complex": ["O 0.173 1.472 0.410", "Si 0.972 0.854 -0.868", "O 1.393 -0.708 -0.663", "O 0.012 1.075 -2.183", "O 2.335 1.726 -1.127", "O -1.894 -0.021 1.406", "O -0.482 -2.249 0.505", "H -0.595 0.974 0.782", "H 0.733 -1.323 -0.241", "H 0.286 0.678 -3.023", "H 3.067 1.631 -0.499", "H -2.755 0.131 0.983", "H -2.058 0.080 2.357", "H -1.049 -1.554 0.910", "H -0.138 -2.763 1.251"], "saddle 1": ["O -1.749 -0.362 0.365", "Si -0.339 0.454 0.672", "O 0.415 0.118 2.109", "O -0.898 2.029 0.938", "O 0.614 0.821 -0.645", "O 0.442 -1.550 0.273", "O 0.572 -1.287 -2.456", "H -2.523 0.217 0.302", "H 0.573 1.755 -0.903", "H -1.513 2.160 1.674", "H 0.674 -0.382 -2.092", "H 1.345 -1.646 0.614", "H 0.448 0.870 2.719", "H 1.425 -1.492 -2.869", "H 0.512 -1.705 -0.701"], "intermediate 1": ["O -0.681 -1.343 -0.281", "Si -0.777 0.165 0.427", "O 0.264 0.676 -1.223", "O -1.867 1.255 -0.215", "O -1.630 -0.260 1.853", "O 0.552 0.755 1.244", "O 2.654 -0.472 -1.370", "H -1.009 -2.053 0.290", "H 1.166 0.244 -1.285", "H 0.413 1.632 -1.307", "H -2.500 -0.664 1.728", "H 0.461 0.688 2.207", "H -2.614 1.439 0.373", "H 2.648 -1.255 -1.943", "H 2.919 -0.807 -0.498"], "saddle 2": ["O -1.764 0.290 1.123", "Si -0.308 -0.381 0.603", "O -0.875 -2.028 0.660", "O 0.914 -0.706 1.715", "O 0.315 1.277 0.315", "O -0.019 -0.639 -1.096", "O 0.857 1.317 -2.132", "H -2.427 -0.379 1.344", "H -0.870 -2.410 1.547", "H 1.458 0.072 1.906", "H -0.196 1.960 0.770", "H -0.125 -1.540 -1.434", "H 0.470 0.266 -1.826", "H 1.807 1.269 -2.336", "H 0.765 1.632 -1.159"], "the products' complex": ["O 0.688 0.155 -2.409", "Si 0.108 1.056 -1.163", "O 1.051 0.959 0.167", "O 0.119 2.613 -1.675", "O 0.897 -1.318 1.684", "O -1.732 -1.500 0.792", "O -1.420 0.570 -0.894", "H 1.610 0.285 -2.676", "H 1.037 0.137 0.714", "H -0.124 3.307 -1.045", "H 1.483 -2.046 1.420", "H -0.843 -1.520 1.215", "H -2.353 -1.315 1.514", "H 1.064 -1.191 2.632", "H -1.584 -0.193 -0.275"], "saddle 3": ["O 1.923 0.113 -1.354", "Si 0.826 -0.074 -0.016", "O 1.648 1.104 0.859", "O 1.155 -1.721 0.100", "O -0.528 0.356 -1.033", "O -2.533 0.519 0.238", "O -0.378 -0.166 1.313", "H 1.916 -0.624 -1.979", "H 2.456 1.403 0.417", "H 0.632 -2.156 0.789", "H -0.348 0.555 -1.963", "H -1.693 0.481 -0.559", "H -3.157 -0.214 0.089", "H -1.863 0.214 0.955", "H -0.055 0.209 2.144"], "intermediate 2": ["O 0.360 0.560 1.370", "Si -0.076 0.913 -0.205", "O -1.533 1.672 -0.476", "O 0.614 -0.038 -1.391", "O -1.268 -0.698 -0.020", "O 0.853 2.338 -0.429", "O 0.021 -2.940 0.577", "H 0.948 1.221 1.763", "H -1.962 -0.590 0.650", "H 1.326 0.406 -1.874", "H 0.254 -3.434 -0.226", "H 1.812 2.250 -0.330", "H -1.441 2.626 -0.615", "H 0.874 -2.737 0.995", "H -0.783 -1.546 0.208"], "saddle 4": ["O 0.302 -1.177 -1.751", "Si -0.504 -0.638 -0.406", "O -0.521 -1.573 0.959", "O -2.117 -0.895 -0.851", "O 1.567 -0.414 0.231", "O 1.207 1.734 1.888", "O -0.497 1.018 -0.181", "H -0.276 -1.532 -2.443", "H -1.395 -1.942 1.157", "H -2.430 -0.455 -1.653", "H -1.371 1.427 -0.280", "H 2.130 -0.147 -0.512", "H 1.762 2.510 1.715", "H 1.659 0.306 0.903", "H 0.485 1.779 1.224"]}, "run_times": ["search by a learned potential (OrbMol-v2) plus a model of solvation (15 atoms): 940 s on 16 vCPUs (AMD EPYC).", "convergence of saddles, with the descents to their ends, by B3LYP-D4 in C-PCM water, in PySCF, 5 runs (15 atoms): 92 to 343 s each on 4 vCPUs (AMD EPYC).", "relaxation of the lowest candidates by B3LYP-D4 in C-PCM water, in PySCF, 7 runs (3 to 15 atoms): 16 to 172 s each on 4 vCPUs (AMD EPYC, Intel Xeon).", "vibrations by B3LYP-D4 in C-PCM water, in PySCF, 8 runs (15 atoms): 102 to 154 s each on 16 vCPUs (AMD EPYC, Intel Xeon).", "def2-TZVPD single points in PySCF, in four functionals in SMD water, and in ωB97M-V also in C-PCM and a vacuum, 12 runs (3 to 15 atoms): 18 to 249 s each on 4 vCPUs (AMD EPYC, Intel Xeon).", "search by a learned potential (OrbMol-v2) plus a model of solvation, 3 runs (3 to 9 atoms): 10 to 208 s each on 4 vCPUs (AMD EPYC).", "vibrations by B3LYP-D4 in C-PCM water, in PySCF, 3 runs (3 to 9 atoms): 7 to 62 s each on 4 vCPUs (AMD EPYC)."]}